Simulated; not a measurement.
{"formula": "Gd2H4Se", "space_group": "R-3m", "property": "Bader charges", "method": {"name": "r²SCAN, with Bader's analysis of the density", "program": "our DFT code", "known_error": "In our tests on over 100 crystals, our DFT code's and VASP's mean charges of an element differed by 0.01 e in the median, and by about 0.3 e at most, in perchlorates, where our DFT code's match a calculation with all the electrons."}, "notes": ["A Bader charge is not an oxidation state: in a salt it's usually smaller, and in an alloy it also counts how the atoms share the space.", "Our own script averages the atoms' charges, and gives any maximum of the density on a bond between two like atoms of a non-metal or metalloid to those atoms.", "The remaining notes are on the crystal's structure and ground state.", "The gap in r²SCAN is typically 20 to 30% too narrow, by our tests.", "r²SCAN can choose the wrong magnetic order, or give one to a crystal that really has none."], "values": {"mean_charges_e": {"Gd": 1.86, "H": -0.62, "Se": -1.22}, "mean_basin_volumes_Å3": {"Gd": 15.9, "H": 8.0, "Se": 27.5}}, "structure": {"cell": {"a": 3.814, "c": 21.715}, "sites": [["Gd", "6c", 0, 0, 0.2415], ["H", "6c", 0, 0, 0.1373], ["H", "6c", 0, 0, 0.434], ["Se", "3a", 0, 0, 0]], "relaxed_in": "r²SCAN", "starting_structure": "a guess, made by putting other elements into another crystal's structure, and relaxing or resizing it with learned potentials"}, "ground_state": {"method": "r²SCAN", "program": "our DFT code", "energy_above_hull_meV_per_atom": 0, "magnetic_order": "antiferromagnetic"}, "run_times": {"this_property": ["Our DFT code, r²SCAN single point with Bader charges (14 atoms, 200 k-points, spin-polarised): 15 s on 16 vCPUs (AMD EPYC)."]}}